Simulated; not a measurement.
{"series": "Adsorption of the methylaluminium chlorides on Ge(100)-(2×1), with one H on each dimer atom", "what_changes": "the number of Cl", "about": "These values are gathered from the members' own records, and the series may have further members that aren't given here. A pair of members is compared in the methods that have both. The methods disagree on it if two put it in opposite orders, each by more than any stated margin, and it's otherwise too close to tell if one is within that margin. Signs are counted likewise. A percentage is null where the mean size is within the margin. Agreement between methods doesn't show that they're right.", "quantities": [{"quantity": "adsorption energy, in eV", "methods_and_checks": ["Plane-wave PAW DFT, with one adsorbate in a periodic slab's cell. A learned potential proposed the poses, r²SCAN+rVV10 relaxed the best, and the other functionals took its lowest structure, which they relaxed again on metals and left as it was elsewhere, so another form may be lower in them. Each value is for the lowest structure found in which the adsorbate stays whole, counted from the clean slab and the free adsorbate, and is negative for binding. A member that reacted in every start, or in effect in its lowest structure, is missing. Reactions weren't searched for and no barrier was calculated, so a member with no remark on a lower product may be only metastable too. Members can also differ in their cell, as each one's coverage shows, and unlike surfaces in their slab's thickness and in how fully they're ended."], "members": [{"member": "AlMe3", "note": "0.8 per nm²; Al partly bonded to the surface's H at 1.98 Å; counted from the monomer, though its vapour can be largely dimers; its class is unchecked against measurements", "r²SCAN+rVV10": -0.58, "rev-vdW-DF2": -0.51, "RPBE-D3": -0.5, "HSE06-D3": -0.71, "ωB97M-V": -0.62}, {"member": "AlMe2Cl", "note": "0.8 per nm²; Al partly bonded to the surface's H at 1.90 Å; counted from the monomer, though its vapour can be largely dimers; its class is unchecked against measurements", "r²SCAN+rVV10": -0.68, "rev-vdW-DF2": -0.6, "RPBE-D3": -0.6, "HSE06-D3": -0.82, "ωB97M-V": -0.72}, {"member": "AlCl3", "note": "0.8 per nm²; Al bonded to the surface's H at 1.78 Å; counted from the monomer, though its vapour can be largely dimers; its class is unchecked against measurements", "r²SCAN+rVV10": -0.87, "rev-vdW-DF2": -0.79, "RPBE-D3": -0.8, "HSE06-D3": -1.05, "ωB97M-V": -0.91}], "agreement": {"margin": 0.05, "all methods": {"on_each_member's_sign": {"agree": 3, "disagree": 0}, "on_each_pair's_order": {"agree": 3, "disagree": 0}}, "rev-vdW-DF2 against r²SCAN+rVV10": {"on_each_member's_sign": {"agree": 3, "disagree": 0}, "on_each_pair's_order": {"agree": 3, "disagree": 0}, "mean_difference": 0.0767, "mean_absolute_difference_as_percent_of_the_mean_size": 10.8, "mean_absolute_difference_in_changes_between_members_as_percent_of_their_mean_size": 3.4}, "RPBE-D3 against r²SCAN+rVV10": {"on_each_member's_sign": {"agree": 3, "disagree": 0}, "on_each_pair's_order": {"agree": 3, "disagree": 0}, "mean_difference": 0.0767, "mean_absolute_difference_as_percent_of_the_mean_size": 10.8, "mean_absolute_difference_in_changes_between_members_as_percent_of_their_mean_size": 3.4}, "HSE06-D3 against r²SCAN+rVV10": {"on_each_member's_sign": {"agree": 3, "disagree": 0}, "on_each_pair's_order": {"agree": 3, "disagree": 0}, "mean_difference": -0.15, "mean_absolute_difference_as_percent_of_the_mean_size": 21.1, "mean_absolute_difference_in_changes_between_members_as_percent_of_their_mean_size": 17.2}, "ωB97M-V against r²SCAN+rVV10": {"on_each_member's_sign": {"agree": 3, "disagree": 0}, "on_each_pair's_order": {"agree": 3, "disagree": 0}, "mean_difference": -0.04, "mean_absolute_difference_as_percent_of_the_mean_size": 5.6, "mean_absolute_difference_in_changes_between_members_as_percent_of_their_mean_size": 0.0}}}]}